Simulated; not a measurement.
{"material": "amorphous As₁₆Si₉Se₄₅Te₃₀", "family": "chalcogenide glasses", "design": {"Ge": 0, "As": 16, "Sb": 0, "Si": 9, "Ga": 0, "chalcogens": {"Se": 60, "Te": 40}}, "nominal_atomic_percent": {"As": 16, "Si": 9, "Se": 45.0, "Te": 30.0}, "method": "One small cell of this glass, which a learned potential quenched from the melt. r²SCAN-D3 in the DFT code relaxed the atoms without spin, in a cell whose volume the potential had set, and HSE06 was run on the result. A gap lies between a cell's highest filled and lowest empty levels at Γ. The gap without tail states leaves about four orbitals per hundred atoms out of each band. The formation energy is from the elements' crystals, with no correction. The quench is many orders of magnitude faster than any real melt's, and the glass has no hydrogen or pores, so a deposited film may be denser or lighter. This composition may crystallise or unmix when it is really melted. In tests r²SCAN-D3 lowered the potential's resting cells by 20 to 75 meV/atom, so the potential's structures are approximate.", "check_against_measurements": "None of these values has been checked against measurements.", "atoms_in_the_cell": {"As": 12, "Se": 35, "Si": 7, "Te": 24}, "shows_crystalline_order": false, "formation_energy_ev_per_atom": -0.076, "r2scan_gap_ev": 0.709, "r2scan_gap_without_tail_states_ev": 1.261, "hse06_gap_ev": 1.1, "hse06_gap_without_tail_states_ev": 1.7, "relaxation": {"converged": true, "steps": 28, "energy_change_ev": -3.802, "largest_force_left_ev_per_angstrom": 0.05}, "structure_from_the_learned_potential": {"cubic_cell_side_angstrom": 13.713, "positions_angstrom": {"As": [[9.102, 6.929, 10.861], [7.134, 5.365, 13.71], [2.067, 4.098, 5.34], [12.24, 8.703, 5.298], [11.264, 1.067, 6.81], [5.234, 9.506, 5.192], [10.594, 11.169, 0.284], [7.275, 9.991, 13.378], [6.906, 3.058, 2.94], [3.058, 13.59, 13.193], [6.998, 6.754, 7.932], [5.502, 5.911, 3.992]], "Se": [[8.388, 4.75, 8.199], [9.596, 1.231, 5.032], [7.366, 4.623, 4.763], [0.751, 4.775, 12.041], [3.517, 6.828, 0.62], [4.2, 3.474, 12.825], [3.564, 10.249, 6.788], [11.434, 7.594, 2.155], [8.612, 10.647, 1.548], [4.136, 6.234, 7.777], [11.914, 6.24, 8.607], [12.401, 9.976, 7.346], [3.449, 8.988, 3.621], [12.68, 13.22, 5.605], [1.237, 1.414, 13.622], [8.871, 6.98, 13.256], [6.699, 7.494, 2.542], [7.591, 0.598, 6.177], [7.079, 11.095, 7.905], [10.375, 12.968, 8.168], [0.411, 7.177, 5.644], [4.693, 0.177, 7.204], [5.987, 11.618, 4.286], [11.62, 12.676, 1.901], [10.861, 5.238, 5.401], [8.922, 8.071, 7.056], [4.859, 4.242, 2.373], [13.472, 10.326, 3.98], [5.054, 10.288, 0.584], [0.247, 3.644, 6.883], [9.537, 11.088, 4.986], [6.849, 7.487, 10.233], [8.534, 4.058, 1.448], [4.09, 11.634, 10.109], [4.239, 0.184, 1.568]], "Si": [[12.791, 5.589, 6.587], [2.082, 2.923, 12.147], [10.004, 6.108, 7.348], [4.878, 11.72, 7.937], [4.721, 8.394, 1.812], [11.189, 11.702, 6.466], [7.598, 12.022, 5.866]], "Te": [[0.032, 11.273, 11.775], [2.361, 1.684, 4.308], [7.909, 3.524, 11.759], [11.909, 2.607, 3.318], [1.719, 11.436, 0.284], [6.615, 0.526, 0.814], [11.724, 2.801, 10.643], [1.694, 10.987, 9.398], [9.303, 1.79, 9.841], [5.435, 3.072, 10.612], [2.177, 0.119, 6.541], [11.039, 1.28, 1.042], [12.614, 8.641, 11.78], [4.14, 3.875, 7.031], [0.09, 4.367, 2.302], [2.242, 1.857, 9.854], [10.183, 9.357, 10.791], [7.009, 12.432, 12.161], [13.586, 8.972, 1.832], [12.018, 5.638, 0.638], [2.302, 6.084, 10.384], [3.158, 8.064, 12.105], [9.732, 12.965, 12.174], [13.391, 0.787, 9.779]]}}, "structure_relaxed_by_dft": {"cubic_cell_side_angstrom": 13.713, "positions_angstrom": {"As": [[9.0, 6.999, 11.037], [7.136, 5.194, 0.08], [1.984, 4.078, 5.535], [12.452, 8.748, 5.073], [10.947, 1.396, 7.13], [5.271, 9.331, 5.08], [10.937, 11.516, 13.558], [7.733, 9.906, 13.136], [7.368, 2.898, 2.946], [3.196, 13.662, 13.338], [7.028, 7.713, 7.961], [5.542, 5.463, 4.081]], "Se": [[7.925, 5.444, 8.092], [9.379, 1.374, 5.239], [7.425, 4.235, 4.948], [0.591, 4.381, 11.87], [3.562, 6.624, 0.61], [4.125, 2.952, 12.545], [3.487, 10.075, 6.583], [11.438, 7.66, 1.967], [9.114, 10.718, 1.193], [3.992, 6.307, 7.878], [11.742, 6.252, 8.734], [12.556, 10.157, 7.043], [3.616, 8.829, 3.384], [12.663, 13.453, 5.097], [1.642, 1.549, 0.526], [8.621, 7.15, 13.412], [6.828, 7.113, 2.735], [7.3, 0.626, 6.043], [6.981, 11.113, 7.806], [10.609, 12.947, 8.124], [0.472, 7.216, 5.879], [4.155, 13.708, 7.508], [6.11, 11.416, 4.169], [11.871, 13.005, 1.472], [10.813, 5.518, 5.481], [9.158, 8.526, 7.143], [5.162, 3.752, 2.418], [0.041, 10.272, 3.805], [5.586, 9.916, 0.584], [0.17, 3.748, 7.105], [9.602, 11.381, 4.887], [7.014, 8.171, 10.372], [8.83, 4.276, 1.53], [4.372, 10.887, 10.046], [4.312, 13.187, 1.716]], "Si": [[12.743, 5.681, 6.728], [1.892, 2.602, 12.205], [9.879, 6.395, 7.377], [4.699, 11.602, 7.831], [4.991, 8.026, 1.723], [11.409, 11.972, 6.24], [7.595, 12.058, 5.789]], "Te": [[0.393, 11.234, 11.469], [2.222, 1.641, 4.515], [7.764, 3.62, 11.795], [11.446, 2.762, 3.273], [2.079, 11.223, 13.7], [6.722, 0.136, 1.167], [11.571, 3.257, 10.32], [2.121, 9.832, 9.604], [9.333, 2.428, 8.968], [5.324, 4.312, 10.687], [1.43, 13.543, 6.365], [10.44, 1.434, 1.076], [13.009, 8.563, 11.524], [3.991, 3.859, 7.199], [13.684, 4.11, 2.424], [1.206, 0.74, 10.479], [10.351, 9.311, 10.92], [6.941, 12.58, 12.394], [13.119, 9.482, 1.406], [12.624, 5.827, 0.613], [2.407, 5.826, 10.081], [2.943, 7.832, 12.001], [9.599, 13.339, 11.892], [12.465, 1.097, 11.85]]}}, "run_times": ["a learned potential's quench at 0.5 K/ps in LAMMPS, 4 melts to a run, 4 runs (400 atoms): 7,956 to 8,020 s each on 4 vCPUs (AMD EPYC).", "a learned potential's quench of 6 small cells in LAMMPS (77 atoms): 203 s on 4 vCPUs (AMD EPYC).", "r²SCAN-D3 relaxation, 6 runs (76 to 81 atoms): 265 to 739 s each on 16 vCPUs (AMD EPYC).", "r²SCAN-D3 single point, 6 runs (76 to 81 atoms): 10 to 20 s each on 16 vCPUs (AMD EPYC, Intel Xeon).", "HSE06 single point, 6 runs (76 to 81 atoms): 28 to 46 s each on 16 vCPUs (AMD EPYC)."]}